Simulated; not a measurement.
{"formula": "Rb2B2S5", "space_group": "Pnma", "property": "orbital make-up of the electronic states", "method": {"name": "r²SCAN+rVV10, with Löwdin's projections of the states", "program": "our DFT code", "known_error": "In our tests on 61 crystals, our DFT code and VASP agreed within 0.05 eV on a centre and 1 point on a share nine times in ten, but another choice of orbitals often changes a share by 10 to 60% of itself, and typically moves a centre by 0.1 eV, or by 0.3 for an early metal's d and 0.7 for a metal's p."}, "notes": ["Our DFT code projects the states on free atoms' orbitals, made orthogonal by Löwdin's method, and our own script averages over energy, so counts and shares are approximate.", "A shell's centre is the mean energy of the middle 80% of its filled states, over all its element's atoms, and its marks are the means around their 10% and 90% points. Its count includes its share of the bonds, so a formally empty shell has one too.", "Energies are from the valence-band top, and states are counted down to −17 eV. A shell may have gaps between its marks, so its centre is a mean and needn't be a level. Weight in a distant band can pull a mark far out, and the centre too.", "The shares of the highest filled and the lowest empty state are means over any states that are degenerate with them. Those within 0.3 eV can differ, since a flatter band nearby can outweigh that state.", "The rest of the states lies in shells that aren't named, such as most elements' outer s, or in no orbital, as between the atoms. Most metals' empty p shells aren't projected on, so their neighbours' counts and shares take in part of that weight.", "These states are calculated without spin–orbit coupling, which would split Rb 4p.", "The remaining notes are on the crystal's structure and ground state.", "The gap in r²SCAN+rVV10 is typically 20 to 30% too narrow, by our tests."], "values": {"filled_shells": {"Rb 4p": {"electrons_per_atom": 6.0, "centre_eV": -9.97, "lower_mark_eV": -10.1, "upper_mark_eV": -9.8}, "B 2p": {"electrons_per_atom": 2.3, "centre_eV": null, "lower_mark_eV": null, "upper_mark_eV": -1.9}, "S 3p": {"electrons_per_atom": 4.5, "centre_eV": -2.45, "lower_mark_eV": -6.3, "upper_mark_eV": -0.2}}, "shares_within_0.3_eV_of_the_valence_band_top_percent": {"S 3p": 96, "B 2p": 1, "the rest": 3}, "shares_within_0.3_eV_of_the_conduction_band_bottom_percent": {"S 3p": 74, "B 2p": 4, "the rest": 21}, "shares_of_the_highest_filled_state_percent": {"S 3p": 97, "the rest": 3}, "shares_of_the_lowest_empty_state_percent": {"S 3p": 72, "B 2p": 4, "the rest": 24}}, "structure": {"cell": {"a": 13.14, "b": 8.532, "c": 8.579}, "sites": [["Rb", "8d", 0.1698, 0.0079, 0.0638], ["B", "4c", -0.0029, 0.25, 0.3186], ["B", "4c", 0.0995, 0.25, 0.6173], ["S", "4c", 0.1251, 0.25, 0.4061], ["S", "4c", 0.1944, 0.25, 0.7617], ["S", "4c", 0.3917, 0.25, 0.0432], ["S", "4c", 0.4655, 0.25, 0.8268], ["S", "4c", 0.4727, 0.25, 0.3826]], "relaxed_in": "r²SCAN+rVV10", "starting_structure": "a guess, made by putting other elements into another crystal's structure, and relaxing or resizing it with learned potentials"}, "ground_state": {"method": "r²SCAN+rVV10", "program": "our DFT code", "energy_above_hull_meV_per_atom": 14, "magnetic_order": "none"}, "notes_on_the_results": {"notes": ["Part of B 2p lies far down, among the s bands, which pull its lower mark down to −13.1 eV, and can pull its centre too, which comes out at −5.92 eV, so neither is given as a value.", "The highest energy at which Rb 4p holds most of the states is −9.79 eV, and the next band begins 2.90 eV above that.", "The remaining notes are on the crystal's structure and ground state.", "An estimate puts this formula's other structure higher. It rests on a stored DFT result in our DFT code's r²SCAN, shifted by a fit to the scale of our DFT code's r²SCAN+rVV10. Only the shift depends on a structure that a learned potential relaxed."]}, "run_times": {"this_property": ["Our DFT code, r²SCAN+rVV10 single point with density of states (36 atoms, 3×3×3 k-mesh, 245-point k-mesh for the density of states): 2.0 min on 16 vCPUs (Intel Xeon)."]}}